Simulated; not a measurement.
{"property": "how strain changes a point defect's energies", "host": "monoclinic HfO2", "formula": "HfO2", "defect": "Ca on a site of Hf paired with an interstitial Cu", "symbol": "Ca_Hf–Cu_i", "method": "Plane-wave PAW DFT, in a supercell of 144 sites with one k-point away from Γ, Gaussian smearing of 0.01 eV and no symmetry, at 0 K and without vibrations, dispersion or spin–orbit coupling. Each charge starts from its own lowest site, structure and spin, which a search of many sites, rebonded shapes and random moves had found in r²SCAN and HSE06, without strain and with an older build. HSE06 relaxed the atoms to 0.005 eV/Å without strain, and to 0.01 at each strain of the series. DD-r²SCAN and r²SCAN each moved the atoms again, without strain. Each method has its own lattice and elastic constants, and its cutoff's middle is 510 eV in HSE06, 570 eV in DD-r²SCAN and 570 eV in r²SCAN. DD-r²SCAN is a dielectric-dependent global hybrid on r²SCAN, whose 22.0% of exact exchange is the inverse of r²SCAN's optical permittivity. Each relaxed cell was searched for lower electronic states, with an open shell's net spin held. A strained one starts from the unstrained structure and magnetic order, so another form may come lower under strain. Dipoles come from the stress less the perfect supercell's, averaged over the defect's own symmetry. Charged formation energies have Kumagai and Oba's correction, with r²SCAN's static permittivity and its slope in the strain. Their dipoles take the band edge's own slope, in place of the program's estimated offset.", "known_error": "Against measurements, and as a share of their mean size, HSE06 missed the volumes of 12 dopants in Si, Ge, GaAs and diamond by 20% on average, the pressure shifts of 16 levels in Si, Ge, GaAs and InP by 19%, and the traceless dipoles of 6 defects in Si and diamond by 26%, with every clear sign right. Most of those levels' shifts are largely the band's own. No other host was checked, and so no oxide or nitride.", "definitions": "Strain and stress are positive in tension. The conventional cell's a lies along x and its b in the plane of x and y, and tensors are listed as xx, yy, zz, yz, xz and xy. The elastic dipole is minus the formation energy's slope in the strain, with the atoms' chemical potentials fixed. The relaxation volume is that energy's slope in the pressure, where 1 Å³ is 6.24 meV/GPa. It's the crystal's change of volume at a fixed number of sites. An atom's listed neighbours are only its nearest, and may leave out bonds that are over about a tenth longer. A charged defect's values depend on where its electrons go, and have the Fermi level tied to the valence band's top unless they name the conduction band. Where a strain splits either edge, dipoles and slopes take its mean, while the series takes the highest valence state and the lowest conduction one. Under biaxial strain the crystal is a film on the named plane with a free face, and under uniaxial stress a bar along the named direction with free sides, both by linear elasticity. The values hold only for the printed form and its copies under the host's symmetry. Any form on an unlike site or along an unlike bond wasn't strained, though it can lie close in energy and have slopes of the other sign.", "notes": ["By the search it can also take the charge -3 and +2, at which it wasn't strained.", "All the methods share a supercell and k-point that needn't have the host's symmetry. Where an unpaired electron has nearly equal orbitals to choose from, that can pick one or turn the dipole."], "host_crystal": {"space_group": "P2_1/c", "a_b_c_Å": {"HSE06": [5.127, 5.174, 5.302], "DD-r²SCAN": [5.102, 5.164, 5.274], "r²SCAN": [5.113, 5.182, 5.295]}, "β_in_HSE06_degrees": 99.6, "volume_per_atom_Å3": {"HSE06": 11.56, "DD-r²SCAN": 11.42, "r²SCAN": 11.53}, "bulk_modulus_GPa": {"HSE06": 209, "DD-r²SCAN": 202, "r²SCAN": 195}, "elastic_constants_in_HSE06_GPa": {"C11": 358, "C12": 180, "C13": 107, "C15": 45, "C22": 421, "C23": 174, "C25": -9, "C33": 305, "C35": 2, "C44": 97, "C46": -11, "C55": 101, "C66": 141}, "band_gap_eV": {"HSE06": 5.72, "DD-r²SCAN": 6.59, "r²SCAN": 4.59}, "gap_under_pressure_meV_per_GPa": {"HSE06": 0.4, "DD-r²SCAN": 7.8, "r²SCAN": 5.4}, "dipole_to_add_per_unit_charge_for_the_conduction_band_in_HSE06_eV": [0.9, 1.7, -2.1, 0.0, -2.7, 0.0]}, "states": [{"charge": 1, "net_spin_μB": 0, "structure_in_HSE06": {"point_group_within_0.1_Å": "1", "in_words": "One Ca has 7 O at 2.19 to 2.39 Å and 1 Cu at 2.57 Å, and lies 0.34 Å from a site of Hf, which in the perfect crystal has 7 neighbours at a mean 2.15 Å. One Cu lies between the sites, with 4 O at 1.79 to 1.82 Å and 1 Ca at 2.57 Å. The host's other largest moves are O by 0.31 Å and Hf by 0.30 Å.", "nearest_atoms_Å": ["Ca -0.96 -0.08 0.83", "Cu 0.97 0.10 -0.85", "O 1.15 0.89 0.76", "O 0.58 -1.50 -0.15", "O 0.97 -0.67 -2.50", "O 1.44 1.67 -1.63", "O -2.46 -1.35 1.79", "O -1.95 1.55 1.95", "O 0.08 -0.81 2.67", "O -1.38 1.44 -0.84", "O -1.89 -1.23 -1.05", "Hf 2.93 0.34 -2.54"]}, "Bader_charges_and_volumes_in_HSE06": "Ca +1.55 e and 9.9 Å³; Cu +1.26 e and 8.1 Å³; the perfect host's Hf +2.77 e and 9.8 Å³; the perfect host's O -1.39 e and 12.5 Å³", "elastic_dipole_eV": {"HSE06": [17.2, 15.2, 12.7, -0.8, -4.8, 1.8], "DD-r²SCAN": [16.8, 15.4, 12.2, -0.6, -5.0, 2.0], "r²SCAN": [17.0, 15.1, 12.2, -0.5, -4.5, 1.8]}, "relaxation_volume_Å3": {"HSE06": 12.0, "DD-r²SCAN": 12.3, "r²SCAN": 12.7}, "relaxation_volume_with_the_Fermi_level_at_the_conduction_band_Å3": {"HSE06": 12.1, "DD-r²SCAN": 13.6, "r²SCAN": 13.6}, "slopes_of_the_formation_energy": {"meV_per_%_of_biaxial_strain": {"(0 0 1)": {"HSE06": -224, "DD-r²SCAN": -219, "r²SCAN": -219}}, "meV_per_%_of_strain_under_uniaxial_stress": {"[1 0 0]": {"HSE06": -121, "DD-r²SCAN": -122, "r²SCAN": -123}}}}, {"charge": 0, "net_spin_μB": 1, "structure_in_HSE06": {"point_group_within_0.04_Å": "1", "in_words": "One Ca has 7 O at 2.19 to 2.40 Å and 1 Cu at 2.52 Å, and lies 0.32 Å from a site of Hf, which in the perfect crystal has 7 neighbours at a mean 2.15 Å. One Cu lies between the sites, with 4 O at 1.89 to 1.94 Å, 1 Ca at 2.52 Å and 1 Hf at 2.58 Å. The host's other largest moves are O by 0.30 Å. The largest moments, in μB, are 0.66 on Cu.", "nearest_atoms_Å": ["Ca -0.93 -0.09 0.82", "Cu 0.94 0.11 -0.84", "O 1.15 0.94 0.85", "O 0.55 -1.60 -0.14", "O 0.98 -0.70 -2.61", "O 1.48 1.76 -1.68", "O -2.46 -1.35 1.78", "O -1.94 1.54 1.94", "O 0.08 -0.80 2.69", "O -1.37 1.43 -0.85", "O -1.89 -1.23 -1.06", "Hf 2.88 0.34 -2.54"]}, "Bader_charges_and_volumes_in_HSE06": "Ca +1.55 e and 9.9 Å³; Cu +1.12 e and 8.8 Å³", "elastic_dipole_eV": {"HSE06": [17.5, 15.3, 11.7, -0.5, -5.5, 1.9], "DD-r²SCAN": [17.6, 15.4, 12.4, -0.3, -5.8, 2.2], "r²SCAN": [17.7, 14.8, 12.0, -0.3, -5.2, 1.7]}, "relaxation_volume_Å3": {"HSE06": 11.9, "DD-r²SCAN": 12.8, "r²SCAN": 13.0}, "slopes_of_the_formation_energy": {"meV_per_%_of_biaxial_strain": {"(0 0 1)": {"HSE06": -239, "DD-r²SCAN": -229, "r²SCAN": -226}}, "meV_per_%_of_strain_under_uniaxial_stress": {"[1 0 0]": {"HSE06": -128, "DD-r²SCAN": -135, "r²SCAN": -134}}}}, {"charge": -1, "net_spin_μB": 0, "structure_in_HSE06": {"point_group_within_0.1_Å": "1", "in_words": "One Ca has 7 O at 2.26 to 2.37 Å and 1 Cu at 2.66 Å, and lies 0.18 Å from a site of Hf, which in the perfect crystal has 7 neighbours at a mean 2.15 Å. One Cu lies between the sites, with 3 O at 1.90 to 2.03 Å, 2 Hf at 2.62 to 2.70 Å and 1 Ca at 2.66 Å.", "nearest_atoms_Å": ["Ca -1.26 0.08 0.45", "Cu 1.24 -0.06 -0.43", "O 0.65 1.28 0.77", "O 0.07 -1.63 -0.32", "O 2.87 -0.96 -1.26", "O -1.83 1.61 -1.12", "O -2.83 -1.17 1.49", "O -2.34 1.69 1.66", "O -0.32 -0.64 2.42", "O -2.30 -1.08 -1.33", "Hf 2.30 0.51 -2.77", "Hf 1.80 -2.67 -0.04"]}, "Bader_charges_and_volumes_in_HSE06": "Ca +1.56 e and 10.1 Å³; Cu +0.62 e and 10.1 Å³", "elastic_dipole_eV": {"HSE06": [19.6, 19.0, 13.9, -1.2, -2.7, 0.3], "DD-r²SCAN": [20.1, 19.5, 14.9, -1.3, -3.2, 0.3], "r²SCAN": [19.4, 19.3, 14.3, -1.5, -2.6, 0.4]}, "relaxation_volume_Å3": {"HSE06": 13.3, "DD-r²SCAN": 14.4, "r²SCAN": 14.3}, "relaxation_volume_with_the_Fermi_level_at_the_conduction_band_Å3": {"HSE06": 13.2, "DD-r²SCAN": 13.2, "r²SCAN": 13.4}, "slopes_of_the_formation_energy": {"meV_per_%_of_biaxial_strain": {"(0 0 1)": {"HSE06": -268, "DD-r²SCAN": -263, "r²SCAN": -259}}, "meV_per_%_of_strain_under_uniaxial_stress": {"[1 0 0]": {"HSE06": -118, "DD-r²SCAN": -128, "r²SCAN": -119}}}}], "levels": [{"transition": "(+1/0)", "above_the_valence_band_eV": {"HSE06": 1.09, "DD-r²SCAN": 1.4, "r²SCAN": 0.77}, "growth_of_its_distance_from_the_valence_band_meV_per_GPa": {"HSE06": -1, "DD-r²SCAN": 3, "r²SCAN": 2}, "growth_of_its_distance_from_the_conduction_band_meV_per_GPa": {"HSE06": 1, "DD-r²SCAN": 5, "r²SCAN": 4}}, {"transition": "(0/-1)", "above_the_valence_band_eV": {"HSE06": 3.07, "DD-r²SCAN": 3.71, "r²SCAN": 2.29}, "growth_of_its_distance_from_the_valence_band_meV_per_GPa": {"HSE06": 9, "DD-r²SCAN": 10, "r²SCAN": 8}, "growth_of_its_distance_from_the_conduction_band_meV_per_GPa": {"HSE06": -8, "DD-r²SCAN": -2, "r²SCAN": -3}}], "agreement_of_the_methods": "Each of the defect's volumes and slopes has 3 methods. Of the 14 that aren't close to zero, they agree on every sign, and their range is a median 7% of the largest size. They agree on the order of the charges' volumes.", "series_in_HSE06": {"hydrostatic_pressure": {"volume_change_%": [-1.5, 0.0, 1.5], "pressure_GPa": [3.05, 0.0, -3.16], "band_gap_eV": [5.732, 5.718, 5.723], "charge_+1": {"change_in_formation_energy_meV": [229, 0, -240], "the_same_at_the_conduction_band_meV": [242, 0, -235], "mean_distance_from_Ca_to_its_7_nearest_O_Å": [2.266, 2.279, 2.293], "mean_distance_from_Cu_to_its_4_nearest_O_Å": [1.807, 1.81, 1.813]}, "charge_0": {"change_in_formation_energy_meV": [235, 0, -231], "mean_distance_from_Ca_to_its_7_nearest_O_Å": [2.273, 2.286, 2.3], "mean_distance_from_Cu_to_its_4_nearest_O_Å": [1.91, 1.913, 1.917]}, "charge_-1": {"change_in_formation_energy_meV": [268, 0, -255], "mean_distance_from_Ca_to_its_7_nearest_O_Å": [2.28, 2.294, 2.309], "mean_distance_from_Cu_to_its_3_nearest_O_Å": [1.956, 1.963, 1.971]}, "(+1/0)_above_the_valence_band_eV": [1.093, 1.086, 1.095], "(0/-1)_above_the_valence_band_eV": [3.1, 3.068, 3.043]}, "biaxial_strain_on_(0 0 1)": {"strain_%": [-2.0, -1.0, 0.0, 1.0, 2.0], "stress_GPa": [-8.91, -4.41, 0.0, 4.24, 8.28], "volume_change_per_unit_strain": 1.08, "band_gap_eV": [5.882, 5.782, 5.718, 5.67, 5.63], "rise_of_the_valence_top_beyond_its_mean_slope_meV": [-37, -8, 0, -7, -28], "charge_+1": {"change_in_formation_energy_meV": [435, 219, 0, -226, -457], "the_same_at_the_conduction_band_meV": [598, 283, 0, -274, -545], "mean_distance_from_Ca_to_its_7_nearest_O_Å": [2.259, 2.269, 2.279, 2.29, 2.302], "mean_distance_from_Cu_to_its_4_nearest_O_Å": [1.808, 1.809, 1.81, 1.81, 1.811]}, "charge_0": {"change_in_formation_energy_meV": [506, 245, 0, -236, -465], "mean_distance_from_Ca_to_its_7_nearest_O_Å": [2.265, 2.275, 2.286, 2.297, 2.309], "mean_distance_from_Cu_to_its_4_nearest_O_Å": [1.916, 1.914, 1.913, 1.913, 1.913]}, "charge_-1": {"change_in_formation_energy_meV": [547, 271, 0, -265, -526], "mean_distance_from_Ca_to_its_7_nearest_O_Å": [2.274, 2.283, 2.294, 2.306, 2.318], "mean_distance_from_Cu_to_its_3_nearest_O_Å": [1.994, 1.971, 1.963, 1.963, 1.966]}, "(+1/0)_above_the_valence_band_eV": [1.158, 1.112, 1.086, 1.076, 1.079], "(0/-1)_above_the_valence_band_eV": [3.109, 3.094, 3.068, 3.038, 3.007]}, "uniaxial_stress_along_[1 0 0]": {"strain_%": [-1.0, 0.0, 1.0], "stress_GPa": [-2.48, 0.0, 2.59], "volume_change_per_unit_strain": 0.49, "band_gap_eV": [5.737, 5.718, 5.7], "charge_+1": {"change_in_formation_energy_meV": [116, 0, -124], "the_same_at_the_conduction_band_meV": [135, 0, -142], "mean_distance_from_Ca_to_its_7_nearest_O_Å": [2.276, 2.279, 2.283], "mean_distance_from_Cu_to_its_4_nearest_O_Å": [1.812, 1.81, 1.808]}, "charge_0": {"change_in_formation_energy_meV": [127, 0, -130], "mean_distance_from_Ca_to_its_7_nearest_O_Å": [2.282, 2.286, 2.29], "mean_distance_from_Cu_to_its_4_nearest_O_Å": [1.916, 1.913, 1.91]}, "charge_-1": {"change_in_formation_energy_meV": [118, 0, -120], "mean_distance_from_Ca_to_its_7_nearest_O_Å": [2.29, 2.294, 2.298], "mean_distance_from_Cu_to_its_3_nearest_O_Å": [1.956, 1.963, 1.972]}, "(+1/0)_above_the_valence_band_eV": [1.097, 1.086, 1.08], "(0/-1)_above_the_valence_band_eV": [3.059, 3.068, 3.078]}}, "run_times": ["HSE06 relaxation and search for lower states of the perfect supercell, in the DFT code (144 atoms): 42 s on one H200.", "HSE06 relaxation and search for lower states, in the DFT code, 3 runs (145 atoms): 46 to 50 s each on one H100.", "HSE06 relaxations and searches for lower states under strain of the perfect supercell, in the DFT code, 2 runs (144 atoms): 76 to 92 s each on one H200.", "HSE06 relaxations and searches for lower states under strain of the perfect supercell, in the DFT code (144 atoms): 138 s on one H100.", "HSE06 relaxations and searches for lower states under strain, in the DFT code, 3 runs (145 atoms): 252 to 353 s each on one H100.", "DD-r²SCAN relaxation and search for lower states of the perfect supercell, in the DFT code (144 atoms): 56 s on one H200.", "DD-r²SCAN relaxation and search for lower states, in the DFT code, 3 runs (145 atoms): 67 to 105 s each on one H100.", "r²SCAN relaxation and search for lower states of the perfect supercell, in the DFT code (144 atoms): 178 s on 16 vCPUs (AMD EPYC).", "r²SCAN relaxation and search for lower states, in the DFT code, 3 runs (145 atoms): 293 to 355 s each on 16 vCPUs (AMD EPYC 9755, Intel Xeon 6975P-C, Intel Xeon Platinum 8488C)."]}